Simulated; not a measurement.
{"formula": "Ca3LaIn4", "space_group": "P4/mmm", "property": "plasma frequency and Fermi velocity", "method": {"name": "r²SCAN", "program": "The DFT code and BoltzTraP2 26.3.1", "known_error": "In our tests on 28 metals, its plasma frequencies missed the measured ones by 13% in the median and were mostly too high, most of all in the magnets Fe and FeSn, at 1.7 and 2.6 times the measured."}, "notes": ["BoltzTraP2 interpolated the bands from 98 irreducible k-points. The sums over the Fermi surface are at 300 K, without spin–orbit coupling. The plasma frequency is Drude's, unscreened. All electrons are taken to have one mean free path λ, which isn't calculated. Correlations that make electrons heavier are left out."], "structure": {"cell": {"a": 3.855, "c": 15.583}, "sites": [["Ca", "1a", 0, 0, 0], ["Ca", "2g", 0, 0, 0.2442], ["La", "1b", 0, 0, 0.5], ["In", "2h", 0.5, 0.5, 0.1241], ["In", "2h", 0.5, 0.5, 0.3654]], "relaxed_in": "r²SCAN", "starting_structure": "a guess, made by putting other elements into a known structure and scaling its cell"}, "values": {"plasma_frequency_eV": 4.4, "rms_fermi_velocity_1e5_m_per_s": 6.82, "resistivity_times_mean_free_path_1e-16_ohm_m2": 18.2, "lowest_plasma_frequency_eV": 3.95, "highest_plasma_frequency_eV": 4.61, "resistivity_times_mean_free_path_along_best_axis_1e-16_ohm_m2": 16.8, "resistivity_times_mean_free_path_along_worst_axis_1e-16_ohm_m2": 22.0}, "ground_state": {"method": "r²SCAN", "program": "dft", "energy_above_hull_meV_per_atom": 8, "magnetic_order": "none"}, "notes_on_the_results": {"notes": ["The plasma frequency is 4.61 eV in the ab plane and 3.95 along c, with a root mean square of 4.40. On their own k-mesh, these sums have 0.46 states per eV and atom at the Fermi level.", "The resistivity times λ is 16.8 × 10⁻¹⁶ Ω m² in the ab plane and 22.0 along c, with a harmonic mean of 18.2."]}, "run_times": {"this_property": ["r²SCAN single point with band energies, 2 runs (8 atoms, 196 k-points): 15 s (bands at 44 k-points) and 16 s (bands at 98 k-points) on 4 vCPUs (Intel Xeon).", "r²SCAN single point with band energies (8 atoms, 196 k-points, bands at 320 k-points): 12 s on 16 vCPUs (Intel Xeon).", "BoltzTraP2, band interpolation and Boltzmann transport, 2 runs (8 atoms, 8 bands): 9 s (98 irreducible k-points) and 10 s (44 irreducible k-points) on 4 vCPUs (AMD EPYC).", "Together these used 6.5 vCPU-minutes."]}}